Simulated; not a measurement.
{"formula": "Y4SnSb2", "space_group": "I-42d", "property": "orbital make-up of the electronic states", "method": {"name": "r²SCAN+rVV10, with Löwdin's projections of the states", "program": "our DFT code", "known_error": "In our tests on 61 crystals, our DFT code and VASP agreed within 0.05 eV on a centre and 1 point on a share nine times in ten, but another choice of orbitals often changes a share by 10 to 60% of itself, and typically moves a centre by 0.1 eV, or by 0.3 for an early metal's d and 0.7 for a metal's p."}, "notes": ["Our DFT code projects the states on free atoms' orbitals, made orthogonal by Löwdin's method, and our own script averages over energy, so counts and shares are approximate.", "A shell's centre is the mean energy of the middle 80% of its filled states, over all its element's atoms, and its marks are the means around their 10% and 90% points. Its count includes its share of the bonds, so a formally empty shell has one too.", "Energies are from the Fermi level, and states are counted down to −17 eV. A shell may have gaps between its marks, so its centre is a mean and needn't be a level. Weight in a distant band can pull a mark far out, and the centre too.", "Densities of states are of both spins, and are converged to about 5%, except beside narrow peaks and in dips. Those at the Fermi level are averaged over about 0.1 eV, so beside a steep edge they take in its tail.", "The rest of the states lies in shells that aren't named, such as most elements' outer s, or in no orbital, as between the atoms. Most metals' empty p shells aren't projected on, so their neighbours' counts and shares take in part of that weight.", "The d shell of Y is wide enough to take in part of the neighbours' states, so its weight in the filled states and at the Fermi level can be too high.", "These states are calculated without spin–orbit coupling, which would split Sb 5p and Sn 5p."], "caution": "The crystal's structure or ground state is in some doubt; see the notes after the results.", "structure": {"cell": {"a": 9.203, "c": 9.229}, "sites": [["Y", "16e", 0.0713, 0.1789, 0.3025], ["Sn", "4a", 0, 0, 0], ["Sb", "8d", 0.3765, 0.25, 0.125]], "relaxed_in": "r²SCAN+rVV10", "starting_structure": "a guess, made by putting other elements into another crystal's structure, and relaxing or resizing it with learned potentials"}, "values": {"filled_shells": {"Y 4d": {"electrons_per_atom": 2.1, "centre_eV": -2.32, "lower_mark_eV": null, "upper_mark_eV": -0.3}, "Sn 5s": {"electrons_per_atom": 1.3, "centre_eV": -7.65, "lower_mark_eV": -7.8, "upper_mark_eV": -6.2}, "Sn 5p": {"electrons_per_atom": 3.2, "centre_eV": -2.1, "lower_mark_eV": -3.9, "upper_mark_eV": -1.3}, "Sb 5s": {"electrons_per_atom": 1.5, "centre_eV": -9.9, "lower_mark_eV": -10.3, "upper_mark_eV": -8.7}, "Sb 5p": {"electrons_per_atom": 3.8, "centre_eV": -3.12, "lower_mark_eV": -4.4, "upper_mark_eV": -1.8}}, "states_at_the_fermi_level_per_eV_per_atom": 0.48, "mean_states_per_eV_per_atom_in_ranges_from_the_fermi_level": {"−1.5 to 0 eV": 0.38, "−0.3 to 0 eV": 0.42, "0 to 0.3 eV": 0.85, "0 to 1.5 eV": 0.72}, "shares_at_the_fermi_level_percent": {"Y 4d": 82, "Sb 5p": 5, "Sn 5p": 4, "the rest": 8}, "states_at_the_fermi_level_per_eV_per_atom_of_its_element": {"Y 4d": 0.69, "Sn 5s": 0.007, "Sn 5p": 0.13, "Sb 5s": 0.008, "Sb 5p": 0.091}}, "ground_state": {"method": "r²SCAN+rVV10", "program": "our DFT code", "energy_above_hull_meV_per_atom": 45, "magnetic_order": "ferromagnetic"}, "notes_on_the_results": {"notes": ["Part of Y 4d lies far down, among the s bands, which pull its lower mark down to −6.7 eV, so that isn't given as a value.", "Within 1.5 eV of the Fermi level the density of states, per eV and atom and averaged over about 0.1 eV, is highest (0.98) at +0.20 eV. Within 1.5 eV of the Fermi level it is lowest (0.051) at −0.75 eV.", "The remaining notes are on the crystal's structure and ground state.", "DFT often gives a metal weak moments that the real one lacks, so this one's may not be real."]}, "run_times": {"this_property": ["Our DFT code, r²SCAN+rVV10 single point with density of states (14 atoms, 6×6×6 k-mesh, 10×10×10 k-mesh for the density of states, spin-polarised): 3.4 min on 16 vCPUs (Intel Xeon)."]}}